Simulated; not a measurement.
{"formula": "Ba2Si2Te5", "space_group": "Pna2_1", "property": "band gap", "method": {"name": "HSE06, without phonons or spin–orbit coupling, but for the values that name the coupling", "program": "dft", "known_error": "In our tests on 150 semiconductors to which it gave 1 to 4 eV, HSE06 missed the measured gap by 0.3 eV on average, and was up to about 1 eV too narrow in ionic ones."}, "notes": ["HSE06's band edges were sought on its k-mesh, at points where the ground state's bands lie at or near their edges, and where its own levels pointed to a narrower gap. So a place that symmetry doesn't fix is usually taken from those bands, and is only rough.", "The change that spin–orbit coupling makes to the gap is from HSE06 made self-consistent with it.", "Coordinates of k are in the reciprocal axes of the conventional cell."], "values": {"band_gap_eV": 1.94, "gap_type": "indirect", "valence_top_at": "near k = (0.5, 0.5, 0.33)", "conduction_bottom_at": "zone-boundary point k = (0, 0.5, 0.5)", "least_direct_gap_eV": 2.01, "least_direct_gap_at": "zone-boundary point k = (0, 0.5, 0.5)", "band_gap_with_spin_orbit_eV": 1.9, "least_direct_gap_with_spin_orbit_eV": 1.96}, "structure": {"cell": {"a": 13.396, "b": 9.128, "c": 9.915}, "sites": [["Ba", "4a", 0.1657, 0.1051, 0], ["Ba", "4a", 0.1808, 0.0638, 0.4818], ["Si", "4a", 0.022, 0.3242, 0.6928], ["Si", "4a", 0.0605, 0.5282, 0.3553], ["Te", "4a", 0.0049, 0.9471, 0.2357], ["Te", "4a", 0.0514, 0.6723, 0.9535], ["Te", "4a", 0.081, 0.6998, 0.5499], ["Te", "4a", 0.2093, 0.3473, 0.7193], ["Te", "4a", 0.2059, 0.384, 0.2631]], "relaxed_in": "r²SCAN+rVV10", "starting_structure": "a guess, made by putting other elements into another crystal's structure, and relaxing or resizing it with learned potentials"}, "ground_state": {"method": "r²SCAN+rVV10", "program": "dft", "energy_above_hull_meV_per_atom": 0, "band_gap_eV": 1.56, "band_gap_with_spin_orbit_eV": 1.53, "magnetic_order": "none"}, "notes_on_the_results": {"notes": ["At their nearest, the two edges' k-points lie 0.26 Å⁻¹ apart."]}, "run_times": {"this_property": ["HSE06 single point with band energies, 2 runs (36 atoms, 4 k-points): 42 s (bands at 2 k-points) and 68 s (bands at 7 k-points) on 32 vCPUs (AMD EPYC).", "HSE06+SOC single point with band energies (36 atoms, 4 k-points, bands at 2 k-points): 6.8 min on 32 vCPUs (AMD EPYC).", "Together these used 4.6 vCPU-hours."]}}